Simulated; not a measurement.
{"formula": "AgAlSiSe4", "space_group": "I-4", "property": "surface energy and band edges", "of": {"face": "(1 1 0)", "terminations": ["Se, with Al at 0.22 Å beneath it as cut", "AgSiSe2, with Se at 1.82 Å beneath it as cut"]}, "method": {"name": "r²SCAN+rVV10 on a slab", "program": "dft"}, "notes": ["The cut breaks 2.4 Ag–Se (2.64 Å), 2.4 Al–Se (2.41 Å) and 2.4 Si–Se (2.29 Å) bonds per nm², for the two new faces together.", "The slab's two sides differ, so its energy and stress are their means, and any pair of numbers is in the order of the terminations.", "The slab is bare and stoichiometric. A learned potential (PET-OMat) chose its cut.", "The remaining notes are on the crystal's structure and ground state.", "r²SCAN+rVV10 puts Cu's and Ag's filled d levels too high, so such a compound's gap is typically 0.6 to 1.1 eV too narrow, and can close."], "caution": "Some of these results are doubtful; see the notes after them.", "values": {"mean_surface_energy_J_per_m2": null, "ionisation_energy_eV": null, "electron_affinity_eV": null}, "structure": {"cell": {"a": 5.766, "c": 10.184}, "sites": [["Ag", "2a", 0, 0, 0], ["Al", "2c", 0, 0.5, 0.25], ["Si", "2b", 0, 0, 0.5], ["Se", "8g", 0.2166, 0.2304, 0.6354]], "relaxed_in": "r²SCAN+rVV10", "starting_structure": "a guess, made by putting other elements into a structure that a learned potential had relaxed, and scaling its cell", "slab": {"atoms": 42, "thickness_A": 24.5, "surface_cell": {"a": 6.52, "b": 6.52, "gamma": 102.6}}}, "ground_state": {"method": "r²SCAN+rVV10", "program": "dft", "energy_above_hull_meV_per_atom": 0, "magnetic_order": "none"}, "notes_on_the_results": {"notes": ["As cut, the slab has an electric field inside, from a polar cut or from charge that passes between its sides, and it wasn't relaxed. Another termination of this face needn't have one. Such a field tilts a slab's levels, and makes its energy depend on its thickness. So its figures are unreliable, and none is given as a value."], "on_the_method": {"known_error": "None applies, since it gives no value."}}, "run_times": {"this_property": ["The learned potential PET-OMat, first guess at the structure, which DFT may not use (7 atoms): 10 s on 4 vCPUs (Intel Xeon).", "The learned potential PET-OMat, screening and relaxations of candidate slabs, 4 runs (at most 128 atoms): from 50 s (1 face) to 4.6 min (13 faces) on 16 vCPUs, summing to 7.9 min.", "r²SCAN+rVV10 single point, 24 runs: from 25 s (28 atoms, 16 k-points, cell with vacuum) to 9.3 min (84 atoms, 42 k-points, cell with vacuum) on 16 vCPUs (Intel Xeon), summing to 62 min.", "r²SCAN+rVV10 single point, 6 runs: from 17 s (7 atoms, 96 k-points) to 29 s (14 atoms, 48 k-points) on 4 vCPUs (Intel Xeon), summing to 2.2 min.", "r²SCAN+rVV10 relaxation in a fixed cell, 5 runs (cell with vacuum): from 73 s (42 atoms, 6 k-points, 6 steps) to 15 min (84 atoms, 20 k-points, 13 steps) on 16 vCPUs (Intel Xeon), summing to 28 min.", "r²SCAN+rVV10 single point with band energies, 2 runs (cell with vacuum): 2.5 min (56 atoms, 8 k-points, bands at 22 k-points) and 12 min (84 atoms, 42 k-points, bands at 17 k-points) on 16 vCPUs (Intel Xeon).", "r²SCAN+rVV10 single point with band energies (7 atoms, 4×4×4 k-mesh, bands at 1 k-point): 11 s on 4 vCPUs (Intel Xeon).", "HSE06 single point with band energies (7 atoms, 4×4×4 k-mesh, bands at 4 k-points): 26 s on 16 vCPUs (AMD EPYC).", "HSE06 single point, 2 runs (6 k-points, cell with vacuum): 4.7 min (42 atoms) and 12 min (56 atoms) on 16 vCPUs (Intel Xeon).", "Together these used 35 vCPU-hours.", "These runs were for 6 cuts of its faces together."]}}